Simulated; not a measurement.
{"reaction": "MoO2Cl2 + HCl → MoO(OH)Cl3", "what": "Addition in the gas: the H–Cl bond of HCl adds across Mo=O, with Cl going to Mo.", "about": "One reaction of two uncharged molecules in the gas. The first is a precursor for atomic layer or chemical vapour deposition, a fragment of one or the product of its earlier exchanges, and the other a co-reactant, etchant, by-product or radical that it may meet. Such reactions run where doses overlap, and are only analogues of those on a surface. The reaction was listed by rule, so the same pair may react faster in another way, and its molecules may never have been made. Each is taken as a monomer, though some, such as BH3 and many of Al's, dimerise. Formulas show which atoms are joined, and no multiple bonds.", "method": {"program": "PySCF 2.15.1, in Gaussian basis sets with density fitting. Elements beyond Kr have scalar-relativistic core potentials, and lighter ones no relativity.", "search": "The learned potential OrbMol-v2 searched each molecule's shapes, conformers and spins. It sought the path from random guesses with the bonds half made, and by drawing the free molecules together, and followed each saddle down on both sides. Isomers of one complex are taken to interconvert freely.", "structures": "The lowest few forms of each molecule and the lowest path's saddles were relaxed in ωB97X-D3(BJ), in def2-TZVP with def2-SVP on C and H. So were that path's intermediates, and the reactants' complex and the deepest one where the potential binds them by over 34 kJ/mol, in one whole spin. That functional also gave the harmonic vibrations (by finite differences), the dipoles, the Mayer bond orders and the Hirshfeld charges, whose free atoms are spherical, spin-restricted Hartree–Fock ones.", "energies": "Single points on those structures in def2-TZVPD, with no counterpoise correction. ωB97M-V is the main method, and each molecule has the spin that is lowest in it. Open shells are unrestricted, and so is a singlet saddle, pair's complex or molecule with a partly filled d shell, where ωB97X-D3(BJ) finds that lower. Those states were tested for stability only in that functional, from which the others start. The d⁰ molecules of Cr, Ru and Os were tested too, unless a doubt says otherwise, but are taken as open shells only where all four functionals prefer that by 8 kJ/mol or more, since exact exchange favours it. Other singlet molecules are restricted and untested. r²SCAN has no exact exchange, and usually puts barriers too low. Spin–orbit coupling is left out, but for the levels of free O, OH and halogen atoms, which are from separate first-order PBE0 runs in our DFT code.", "CCSD(T)": "On restricted Hartree–Fock orbitals with a frozen core, in def2-TZVPP, plus MP2's change on going to def2-QZVPP. It isn't extrapolated to a complete basis. Transition metals' outer s and p shells, and the d shells of Ga to Br and In to I, are correlated in these valence bases with no counterpoise correction, which overbinds their saddles and complexes (by up to 26 kJ/mol, or 39%, in a few tests in MP2).", "thermal_terms": "Ideal gases at 1 bar, of rigid rotors with unscaled harmonic vibrations, each in one conformer. The entropy of modes under about 100 cm⁻¹ is damped by Grimme's formula. All the methods share these terms.", "rates": "Transition-state theory from the free reactants over each saddle, with Eckart's tunnelling. That is in series with their meeting, as hard spheres 5 Å across, and with the products' parting, by detailed balance with such a meeting (or for a single product, with its falling apart at kT/h). They're forward rates, in the limit of high pressure, with any complex in a steady state. An error of 10 kJ/mol changes one eightfold at 300 °C. The shared entropies' error can be tenfold too, and isn't in the spread."}, "known_errors": ["Against measurements on small molecules, ωB97M-V missed three of our five marks. Its reaction enthalpies are off by 7 kJ/mol on average (8%) in 27 cases with no transition metal, which passed, and by 20 (24%) in 14 with one, which missed. Its 16 rates of abstraction are off threefold on average, which passed. Its 12 other rates are off twentyfold, and their changes between like cases by 106%, which missed. The worst are its only two of transition metals: Ti(NMe2)4 with NH3 is ten million times too slow, for no known reason, and Fe(CO)4 with H2, which changes spin, 20,000 times too fast. Its 20 activation energies are off by 7 kJ/mol (42%), which missed. In that order CCSD(T), which lacks that Ti case, is off by 6%, 16%, elevenfold, eightfold and 21%. Four more cases have no calculated rate. Nearly all the rates are of silanes and germanes, and none is of Mo, W, Ru, Rh or Ir, nor of an exchange between centres, a silylation, an addition to an oxo or a transfer of O.", "In 47 random cases with a rate, most of them small, a separate search from other random starts gave one over ten times higher in 1 (2%), by 300,000 times, and over ten times lower in 2.", "DFT refines only the potential's lowest saddle for a stage, unless that fails. "], "molecules": {"MoO2Cl2": {"spin": "singlet", "charges_e": ["Mo +0.89"], "dipole_D": 1.02, "symmetry_number": 2}, "HCl": {"spin": "singlet", "reacting_bonds": ["H–Cl 1.28 Å, order 0.99"], "dipole_D": 1.26, "symmetry_number": 1}, "MoO(OH)Cl3": {"spin": "singlet", "reacting_bonds": ["Mo–Cl 2.29 Å, order 1.02", "H–O 0.97 Å, order 0.93"], "charges_e": ["Mo +0.88"], "dipole_D": 2.53, "symmetry_number": 1}}, "the_parted_bond_in_the_product": "H–Cl 3.17 Å, order 0.00", "reaction_enthalpy_at_298_K_kJ_mol": {"ωB97M-V": 11.7, "PW6B95-D3(BJ)": 5.1, "PBE0-D3(BJ)": 1.6, "r²SCAN-D4": -2.9, "CCSD(T)": 25.5, "range": "28.4 kJ/mol, 303% of their mean size", "signs": "differ"}, "of_which_zero_point_kJ_mol": 12.0, "reaction_entropy_at_298_K_J_mol_K": -133.1, "ωB97M-V_reaction_free_energy_at_1_bar_kJ_mol": {"100 °C": 61.9, "200 °C": 75.8, "300 °C": 89.7, "400 °C": 103.5}, "paths": [{"whole_spin": "singlet", "tries": 192, "path": "The lowest found. A lower one may exist.", "stages": [{"saddle_between": "the reactants' complex and the product, by descents in DFT", "imaginary_mode_cm-1": "918i", "enthalpy_over_the_free_reactants_at_298_K_kJ_mol": {"ωB97M-V": 64.3, "PW6B95-D3(BJ)": 60.0, "PBE0-D3(BJ)": 51.2, "r²SCAN-D4": 44.5, "CCSD(T)": 69.4, "range": "24.9 kJ/mol, 43% of their mean size", "signs": "agree"}, "of_which_zero_point_kJ_mol": 1.0, "entropy_at_298_K_J_mol_K": -145.3, "parting": ["H–Cl 1.63 Å, order 0.42"], "forming": ["Mo–Cl 2.73 Å, order 0.54", "H–O 1.16 Å, order 0.50"], "charge_on_the_first_reactants_atoms_e": 0.17, "structure_Å": "Mo 0.00 0.00 0.00; Cl -0.41 0.99 1.95; Cl -1.75 -0.91 -1.02; O 1.22 0.73 -1.02; O 0.78 -1.35 0.51; Cl -0.91 2.34 -1.08; H 0.55 1.64 -1.30"}]}], "rates": {"°C": [100, 200, 300, 400], "log10_rate_constant_cm3_per_molecule_and_s": {"ωB97M-V": [-22.8, -20.8, -19.5, -18.5], "PW6B95-D3(BJ)": [-22.2, -20.3, -19.1, -18.2], "PBE0-D3(BJ)": [-20.9, -19.4, -18.3, -17.5], "r²SCAN-D4": [-20.0, -18.6, -17.7, -17.0], "CCSD(T)": [-23.5, -21.4, -20.0, -18.9], "range": [3.5, 2.8, 2.3, 1.9]}, "ωB97M-V_log10_chance_per_collision": [-13.4, -11.5, -10.2, -9.3], "ωB97M-V_limited_at_300_°C_by": "a saddle", "ωB97M-V_tunnelling_factor_at_the_highest_saddle": [1.8, 1.4, 1.3, 1.2]}, "doubts": ["A single product has to lose its energy in collisions, so at a reactor's low pressure the rate can be far lower, or the product may fall apart in another way.", "Some of these results are doubtful; see the notes after them."], "notes_on_the_results": {"doubts": ["On the potential the singlet saddle's descent towards the products stops in a strained form, about 40 kJ/mol over them. The way between the two wasn't sought, so the barrier may be higher."]}, "run_times": ["search over shapes, conformers and spins, with the learned potential OrbMol-v2, 3 runs (2 to 7 atoms): 10 to 41 s each on 4 vCPUs (AMD EPYC).", "ωB97X-D3(BJ) relaxations and vibrations, and single points in four functionals, in PySCF, 2 runs (5 to 7 atoms): 182 to 446 s each on 8 vCPUs (AMD EPYC, Intel Xeon).", "ωB97X-D3(BJ) relaxations and vibrations, and single points in four functionals, in PySCF (2 atoms): 8 s on 4 vCPUs (AMD EPYC).", "search for a reaction's path, with the learned potential OrbMol-v2, 2 runs (7 atoms): 103 to 284 s each on 16 vCPUs (AMD EPYC).", "ωB97X-D3(BJ) saddle search and vibrations, and single points in four functionals, in PySCF (7 atoms): 754 s on 8 vCPUs (AMD EPYC).", "CCSD(T) in a triple-zeta basis, and MP2 in that and a quadruple-zeta one, in PySCF, 2 runs (7 atoms): 392 to 673 s each on 16 vCPUs (AMD EPYC).", "CCSD(T) in a triple-zeta basis, and MP2 in that and a quadruple-zeta one, in PySCF (5 atoms): 304 s on 8 vCPUs (AMD EPYC).", "CCSD(T) in a triple-zeta basis, and MP2 in that and a quadruple-zeta one, in PySCF (2 atoms): 4 s on 4 vCPUs (AMD EPYC)."]}